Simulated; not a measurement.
{"formula": "Nb9Te8", "space_group": "P1", "property": "orbital make-up of the electronic states", "method": {"name": "r²SCAN, with Löwdin's projections of the states", "program": "our DFT code", "known_error": "In our tests on 61 crystals, our DFT code and VASP agreed within 0.05 eV on a centre and 1 point on a share nine times in ten, but another choice of orbitals often changes a share by 10 to 60% of itself, and typically moves a centre by 0.1 eV, or by 0.3 for an early metal's d and 0.7 for a metal's p."}, "notes": ["Our DFT code projects the states on free atoms' orbitals, made orthogonal by Löwdin's method, and our own script averages over energy, so counts and shares are approximate.", "A shell's centre is the mean energy of the middle 80% of its filled states, over all its element's atoms, and its marks are the means around their 10% and 90% points. Its count includes its share of the bonds, so a formally empty shell has one too.", "Energies are from the Fermi level, and states are counted down to −17 eV. A shell may have gaps between its marks, so its centre is a mean and needn't be a level. Weight in a distant band can pull a mark far out, and the centre too.", "Densities of states are of both spins, and are converged to about 5%, except beside narrow peaks and in dips. Those at the Fermi level are averaged over about 0.1 eV, so beside a steep edge they take in its tail.", "The rest of the states lies in shells that aren't named, such as most elements' outer s, or in no orbital, as between the atoms. Most metals' empty p shells aren't projected on, so their neighbours' counts and shares take in part of that weight.", "These states are calculated without spin–orbit coupling, which would split Te 5p."], "structure": {"cell": {"a": 7.596, "b": 7.587, "c": 7.734, "alpha": 105.19, "beta": 105.59, "gamma": 91.16}, "sites": [["Nb", "1a", 0, 0, 0], ["Nb", "1a", 0.0127, 0.9935, 0.5685], ["Nb", "1a", 0.0663, 0.6753, 0.7466], ["Nb", "1a", 0.0684, 0.7036, 0.1887], ["Nb", "1a", 0.2411, 0.0706, 0.3614], ["Nb", "1a", 0.7213, 0.9115, 0.6713], ["Nb", "1a", 0.7652, 0.9228, 0.2186], ["Nb", "1a", 0.9319, 0.3158, 0.8193], ["Nb", "1a", 0.9427, 0.283, 0.3663], ["Te", "1a", 0.2068, 0.3535, 0.1673], ["Te", "1a", 0.2429, 0.3447, 0.6979], ["Te", "1a", 0.3228, 0.7883, 0.5585], ["Te", "1a", 0.3501, 0.8249, 0.066], ["Te", "1a", 0.6406, 0.1941, 0.489], ["Te", "1a", 0.6705, 0.1835, 0.9912], ["Te", "1a", 0.7552, 0.6401, 0.8729], ["Te", "1a", 0.7941, 0.6296, 0.387]], "relaxed_in": "r²SCAN", "starting_structure": "a guess, made by putting other elements into another crystal's structure, and relaxing or resizing it with learned potentials"}, "values": {"filled_shells": {"Nb 4d": {"electrons_per_atom": 4.3, "centre_eV": -2.28, "lower_mark_eV": -5.7, "upper_mark_eV": -0.5}, "Te 5s": {"electrons_per_atom": 1.7, "centre_eV": -12.08, "lower_mark_eV": -12.8, "upper_mark_eV": -8.7}, "Te 5p": {"electrons_per_atom": 4.2, "centre_eV": -3.8, "lower_mark_eV": -5.6, "upper_mark_eV": -1.6}}, "states_at_the_fermi_level_per_eV_per_atom": 0.5, "mean_states_per_eV_per_atom_in_ranges_from_the_fermi_level": {"−1.5 to 0 eV": 0.73, "−0.3 to 0 eV": 0.55, "0 to 0.3 eV": 0.48, "0 to 1.5 eV": 0.59}, "shares_at_the_fermi_level_percent": {"Nb 4d": 79, "Te 5p": 16, "Te 5s": 1, "the rest": 5}, "states_at_the_fermi_level_per_eV_per_atom_of_its_element": {"Nb 4d": 0.74, "Te 5s": 0.009, "Te 5p": 0.17}}, "ground_state": {"method": "r²SCAN", "program": "our DFT code", "energy_above_hull_meV_per_atom": 0, "magnetic_order": "none"}, "notes_on_the_results": {"notes": ["Within 1.5 eV of the Fermi level the density of states, per eV and atom and averaged over about 0.1 eV, is highest (1.07) at −1.15 eV. Within 1.5 eV of the Fermi level it is lowest (0.38) at +0.65 eV."]}, "run_times": {"this_property": ["Our DFT code, r²SCAN single point with density of states (17 atoms, 5×5×5 k-mesh, 9×9×9 k-mesh for the density of states): 4.3 min on 16 vCPUs (AMD EPYC)."]}}